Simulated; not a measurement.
{"property": "how strain changes a point defect's energies", "host": "wurtzite AlN", "formula": "AlN", "defect": "Zr on a site of Al", "symbol": "Zr_Al", "method": "Plane-wave PAW DFT, in a supercell of 300 sites with one k-point at Γ, Gaussian smearing of 0.01 eV and no symmetry, at 0 K and without vibrations, dispersion or spin–orbit coupling. Each charge starts from its own lowest site, structure and spin, which a search of many sites, rebonded shapes and random moves had found in r²SCAN and HSE06, without strain and with an older build. HSE06 relaxed the atoms to 0.005 eV/Å without strain, and to 0.01 at each strain of the series. DD-r²SCAN and r²SCAN each moved the atoms again, without strain. Each method has its own lattice and elastic constants, and its cutoff's middle is 510 eV in HSE06, 570 eV in DD-r²SCAN and 570 eV in r²SCAN. DD-r²SCAN is a dielectric-dependent global hybrid on r²SCAN, whose 23.6% of exact exchange is the inverse of r²SCAN's optical permittivity. G₀W₀ gives only the slope of the host's gap, on r²SCAN's orbitals and lattice and among 6×6×2 k-points, and warned that its gap or screening isn't converged. Each relaxed cell was searched for lower electronic states, with an open shell's net spin held. A strained one starts from the unstrained structure and magnetic order, so another form may come lower under strain. Dipoles come from the stress less the perfect supercell's, averaged over the defect's own symmetry. Charged formation energies have Kumagai and Oba's correction, with r²SCAN's static permittivity and its slope in the strain. Their dipoles take the band edge's own slope, in place of the program's estimated offset.", "known_error": "Against measurements, and as a share of their mean size, HSE06 missed the volumes of 12 dopants in Si, Ge, GaAs and diamond by 20% on average, the pressure shifts of 16 levels in Si, Ge, GaAs and InP by 19%, and the traceless dipoles of 6 defects in Si and diamond by 26%, with every clear sign right. Most of those levels' shifts are largely the band's own. No other host was checked, and so no oxide or nitride.", "definitions": "Strain and stress are positive in tension. The conventional cell's a lies along x and its b in the plane of x and y, and tensors are listed as xx, yy, zz, yz, xz and xy. The elastic dipole is minus the formation energy's slope in the strain, with the atoms' chemical potentials fixed. The relaxation volume is that energy's slope in the pressure, where 1 Å³ is 6.24 meV/GPa. It's the crystal's change of volume at a fixed number of sites. An atom's listed neighbours are only its nearest, and may leave out bonds that are over about a tenth longer. A charged defect's values depend on where its electrons go, and have the Fermi level tied to the valence band's top unless they name the conduction band. Where a strain splits either edge, dipoles and slopes take its mean, while the series takes the highest valence state and the lowest conduction one. Under biaxial strain the crystal is a film on the named plane with a free face, and under uniaxial stress a bar along the named direction with free sides, both by linear elasticity. Slopes are for the printed orientation under each equivalent plane or direction. The series takes at each sign the one that lowers the energy most, as if the defect could turn. Each charge is oriented and turned by itself, so the difference of two charges' printed slopes needn't be a level's. The values hold only for the printed form and its copies under the host's symmetry. Any form on an unlike site or along an unlike bond (basal instead of along c, or the reverse) wasn't strained, though it can lie close in energy and have slopes of the other sign.", "notes": [], "host_crystal": {"space_group": "P6_3mc", "a_b_c_Å": {"HSE06": [3.105, 3.105, 4.968], "DD-r²SCAN": [3.094, 3.094, 4.951], "r²SCAN": [3.107, 3.107, 4.979]}, "volume_per_atom_Å3": {"HSE06": 10.37, "DD-r²SCAN": 10.26, "r²SCAN": 10.41}, "bulk_modulus_GPa": {"HSE06": 212, "DD-r²SCAN": 220, "r²SCAN": 210}, "elastic_constants_in_HSE06_GPa": {"C11": 406, "C12": 140, "C13": 110, "C33": 381, "C44": 123, "C66": 133}, "band_gap_eV": {"HSE06": 5.62, "DD-r²SCAN": 6.79, "r²SCAN": 4.91}, "gap_under_pressure_meV_per_GPa": {"HSE06": 43.7, "DD-r²SCAN": 43.8, "r²SCAN": 42.1, "G₀W₀": 47.5}, "dipole_to_add_per_unit_charge_for_the_conduction_band_in_HSE06_eV": [12.2, 12.2, 4.4, 0.0, 0.0, 0.0]}, "states": [{"charge": 1, "net_spin_μB": 0, "structure_in_HSE06": {"point_group_within_0.1_Å": "3m", "in_words": "One Zr has 4 N at 2.03 to 2.06 Å, and lies on a site of Al, which in the perfect crystal has 4 neighbours at a mean 1.89 Å.", "nearest_atoms_Å": ["Zr 0.00 0.00 0.00", "N 1.69 -0.98 -0.55", "N -1.69 -0.98 -0.55", "N 0.00 1.95 -0.55", "N 0.00 0.00 2.06"]}, "Bader_charges_and_volumes_in_HSE06": "Zr +2.35 e and 11.2 Å³; the perfect host's Al +2.48 e and 3.7 Å³; the perfect host's N -2.48 e and 17.0 Å³", "elastic_dipole_eV": {"HSE06": [9.8, 9.8, 13.2, 0.0, 0.0, 0.0], "DD-r²SCAN": [10.4, 10.4, 13.7, 0.0, 0.0, 0.0], "r²SCAN": [10.0, 10.0, 13.8, 0.0, 0.0, 0.0]}, "relaxation_volume_Å3": {"HSE06": 8.4, "DD-r²SCAN": 8.5, "r²SCAN": 8.7}, "relaxation_volume_with_the_Fermi_level_at_the_conduction_band_Å3": {"HSE06": 15.4, "DD-r²SCAN": 15.5, "r²SCAN": 15.5}, "slopes_of_the_formation_energy": {"meV_per_%_of_biaxial_strain": {"(0 0 1)": {"HSE06": -119, "DD-r²SCAN": -130, "r²SCAN": -123}}, "meV_per_%_of_strain_under_uniaxial_stress": {"[1 0 0], [1 1 0], [0 1 0]": {"HSE06": -42, "DD-r²SCAN": -46, "r²SCAN": -44}}}}, {"charge": 0, "net_spin_μB": 1, "structure_in_HSE06": {"point_group_within_0.04_Å": "m", "in_words": "One Zr has 4 N at 2.06 to 2.21 Å and 2 Al at 2.94 to 2.95 Å, and lies 0.24 Å from a site of Al, which in the perfect crystal has 4 neighbours at a mean 1.89 Å. The largest moments, in μB, are 0.58 on Zr.", "nearest_atoms_Å": ["Zr 0.00 0.00 0.00", "N -1.69 -1.09 -0.43", "N 0.10 2.01 -0.43", "N 1.81 -1.04 -0.42", "N 0.06 -0.03 2.21", "Al -1.55 -0.97 -2.31", "Al 0.07 1.84 -2.30"]}, "Bader_charges_and_volumes_in_HSE06": "Zr +1.98 e and 12.7 Å³", "elastic_dipole_eV": {"HSE06": [14.7, 16.3, 7.6, 0.2, -0.3, 1.5], "DD-r²SCAN": [15.7, 17.5, 8.1, 0.2, -0.4, 1.6], "r²SCAN": [14.8, 16.5, 7.8, 0.3, -0.5, 1.5]}, "relaxation_volume_Å3": {"HSE06": 9.5, "DD-r²SCAN": 9.7, "r²SCAN": 9.7}, "slopes_of_the_formation_energy": {"meV_per_%_of_biaxial_strain": {"(0 0 1)": {"HSE06": -266, "DD-r²SCAN": -286, "r²SCAN": -270}}, "meV_per_%_of_strain_under_uniaxial_stress": {"[1 0 0], [0 1 0]": {"HSE06": -84, "DD-r²SCAN": -90, "r²SCAN": -85}, "[1 1 0]": {"HSE06": -116, "DD-r²SCAN": -125, "r²SCAN": -118}}}}, {"charge": -1, "net_spin_μB": 2, "structure_in_HSE06": {"point_group_within_0.04_Å": "3m", "in_words": "One Zr has 3 N at 2.13 Å, 1 N at 2.34 Å, 1 N at 2.65 Å and 3 Al at 2.84 Å, and lies 0.36 Å from a site of Al, which in the perfect crystal has 4 neighbours at a mean 1.89 Å. The host's other largest moves are N by 0.33 Å, N by 0.33 Å and N by 0.33 Å. The largest moments, in μB, are 1.04 on Zr.", "nearest_atoms_Å": ["Zr 0.00 0.00 0.00", "N 1.83 1.06 -0.30", "N -1.83 1.06 -0.30", "N 0.00 -2.12 -0.30", "N 0.00 0.00 2.34", "N 0.00 0.00 -2.65", "Al 1.61 0.93 -2.14", "Al -1.61 0.93 -2.14", "Al 0.00 -1.86 -2.14"]}, "Bader_charges_and_volumes_in_HSE06": "Zr +1.63 e and 14.2 Å³", "elastic_dipole_eV": {"HSE06": [20.9, 20.9, 3.7, 0.0, 0.0, 0.0], "DD-r²SCAN": [22.5, 22.5, 3.9, 0.0, 0.0, 0.0], "r²SCAN": [21.0, 21.0, 3.5, 0.0, 0.0, 0.0]}, "relaxation_volume_Å3": {"HSE06": 10.9, "DD-r²SCAN": 11.2, "r²SCAN": 11.0}, "relaxation_volume_with_the_Fermi_level_at_the_conduction_band_Å3": {"HSE06": 3.9, "DD-r²SCAN": 4.2, "r²SCAN": 4.3}, "slopes_of_the_formation_energy": {"meV_per_%_of_biaxial_strain": {"(0 0 1)": {"HSE06": -396, "DD-r²SCAN": -428, "r²SCAN": -401}}, "meV_per_%_of_strain_under_uniaxial_stress": {"[1 0 0], [1 1 0], [0 1 0]": {"HSE06": -141, "DD-r²SCAN": -152, "r²SCAN": -143}}}}], "levels": [{"transition": "(+1/0)", "above_the_valence_band_eV": {"HSE06": 4.58, "DD-r²SCAN": 5.12, "r²SCAN": 4.06}, "growth_of_its_distance_from_the_valence_band_meV_per_GPa": {"HSE06": 7, "DD-r²SCAN": 8, "r²SCAN": 6}, "growth_of_its_distance_from_the_conduction_band_meV_per_GPa": {"HSE06": 37, "DD-r²SCAN": 36, "r²SCAN": 36}}, {"transition": "(0/-1)", "above_the_valence_band_eV": {"HSE06": 5.22, "DD-r²SCAN": 5.81, "r²SCAN": 4.64}, "growth_of_its_distance_from_the_valence_band_meV_per_GPa": {"HSE06": 9, "DD-r²SCAN": 9, "r²SCAN": 8}, "growth_of_its_distance_from_the_conduction_band_meV_per_GPa": {"HSE06": 35, "DD-r²SCAN": 34, "r²SCAN": 34}}], "agreement_of_the_methods": "Each of the defect's volumes and slopes has 3 methods. Of the 16 that aren't close to zero, they agree on every sign, and their range is a median 7% of the largest size. They agree on the order of the charges' volumes.", "series_in_HSE06": {"hydrostatic_pressure": {"volume_change_%": [-1.5, 0.0, 1.5], "pressure_GPa": [3.27, 0.0, -3.08], "band_gap_eV": [5.761, 5.623, 5.485], "charge_+1": {"change_in_formation_energy_meV": [169, 0, -163], "the_same_at_the_conduction_band_meV": [307, 0, -300], "mean_distance_from_Zr_to_its_4_nearest_N_Å": [2.03, 2.037, 2.043]}, "charge_0": {"change_in_formation_energy_meV": [190, 0, -185], "mean_distance_from_Zr_to_its_4_nearest_N_Å": [2.107, 2.116, 2.124]}, "charge_-1": {"change_in_formation_energy_meV": [218, 0, -213], "mean_distance_from_Zr_to_its_4_nearest_N_Å": [2.175, 2.186, 2.197]}, "(+1/0)_above_the_valence_band_eV": [4.601, 4.579, 4.557], "(0/-1)_above_the_valence_band_eV": [5.25, 5.223, 5.195]}, "biaxial_strain_on_(0 0 1)": {"strain_%": [-2.0, -1.0, 0.0, 1.0, 2.0], "stress_GPa": [-10.51, -5.05, 0.0, 4.65, 8.92], "volume_change_per_unit_strain": 1.42, "band_gap_eV": [6.014, 5.84, 5.623, 5.405, 5.189], "rise_of_the_valence_top_beyond_its_mean_slope_meV": [28, -2, 0, -4, -15], "charge_+1": {"change_in_formation_energy_meV": [253, 114, 0, -125, -259], "the_same_at_the_conduction_band_meV": [644, 331, 0, -342, -693], "mean_distance_from_Zr_to_its_4_nearest_N_Å": [2.02, 2.028, 2.037, 2.045, 2.054]}, "charge_0": {"change_in_formation_energy_meV": [535, 267, 0, -264, -524], "mean_distance_from_Zr_to_its_4_nearest_N_Å": [2.094, 2.105, 2.116, 2.127, 2.137]}, "charge_-1": {"change_in_formation_energy_meV": [772, 400, 0, -389, -765], "mean_distance_from_Zr_to_its_4_nearest_N_Å": [2.163, 2.174, 2.186, 2.198, 2.209]}, "(+1/0)_above_the_valence_band_eV": [4.861, 4.733, 4.579, 4.44, 4.315], "(0/-1)_above_the_valence_band_eV": [5.46, 5.356, 5.223, 5.098, 4.982]}, "uniaxial_stress_along_[1 0 0]_unless_another_is_named": {"strain_%": [-1.0, 0.0, 1.0], "stress_GPa": [-3.53, 0.0, 3.35], "volume_change_per_unit_strain": 0.51, "band_gap_eV": [5.698, 5.623, 5.544], "charge_+1": {"change_in_formation_energy_meV": [40, 0, -45], "the_same_at_the_conduction_band_meV": [115, 0, -124], "mean_distance_from_Zr_to_its_4_nearest_N_Å": [2.034, 2.037, 2.04]}, "charge_0": {"direction": ["[1 0 0]", null, "[1 1 0]"], "change_in_formation_energy_meV": [74, 0, -118], "mean_distance_from_Zr_to_its_4_nearest_N_Å": [2.112, 2.116, 2.12]}, "charge_-1": {"change_in_formation_energy_meV": [138, 0, -142], "mean_distance_from_Zr_to_its_4_nearest_N_Å": [2.182, 2.186, 2.19]}, "(+1/0)_above_the_valence_band_eV": [4.613, 4.579, 4.507], "(0/-1)_above_the_valence_band_eV": [5.288, 5.223, 5.199]}}, "run_times": ["HSE06 relaxation and search for lower states of the perfect supercell, in the DFT code (300 atoms): 30 s on one H100.", "HSE06 relaxation and search for lower states, in the DFT code, 3 runs (300 atoms): 35 to 51 s each on one H200.", "HSE06 relaxations and searches for lower states under strain of the perfect supercell, in the DFT code, 4 runs (300 atoms): 50 to 97 s each on one H200.", "HSE06 relaxations and searches for lower states under strain, in the DFT code, 3 runs (300 atoms): 212 to 300 s each on one H200.", "DD-r²SCAN relaxation and search for lower states of the perfect supercell, in the DFT code (300 atoms): 43 s on one H200.", "DD-r²SCAN relaxation and search for lower states, in the DFT code, 3 runs (300 atoms): 42 to 84 s each on one H200.", "r²SCAN relaxation and search for lower states of the perfect supercell, in the DFT code (300 atoms): 66 s on 16 vCPUs (AMD EPYC).", "r²SCAN relaxation and search for lower states, in the DFT code, 3 runs (300 atoms): 135 to 277 s each on 16 vCPUs (AMD EPYC)."]}